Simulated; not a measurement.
{"formula": "RbBeAsO4", "space_group": "Pna2_1", "property": "Bader charges", "method": {"name": "r²SCAN, with Bader's analysis of the density", "program": "our DFT code", "known_error": "In our tests on over 100 crystals, our DFT code's and VASP's mean charges of an element differed by 0.01 e in the median, and by about 0.3 e at most, in perchlorates, where our DFT code's match a calculation with all the electrons."}, "notes": ["A Bader charge is not an oxidation state: in a salt it's usually smaller, and in an alloy it also counts how the atoms share the space.", "Our own script averages the atoms' charges, and gives any maximum of the density on a bond between two like atoms of a non-metal or metalloid to those atoms.", "The remaining notes are on the crystal's structure and ground state.", "The gap in r²SCAN is typically 20 to 30% too narrow, by our tests."], "structure": {"cell": {"a": 8.979, "b": 8.808, "c": 5.101}, "sites": [["Rb", "4a", 0.0046, 0.2045, 0], ["Be", "4a", 0.1814, 0.4094, 0.4924], ["As", "4a", 0.183, 0.5836, 0.9908], ["O", "4a", -0.0016, 0.6049, 0.9836], ["O", "4a", 0.241, 0.4433, 0.7885], ["O", "4a", 0.2441, 0.2477, 0.3839], ["O", "4a", 0.2425, 0.5445, 0.2971]], "relaxed_in": "r²SCAN", "starting_structure": "a guess, made by putting other elements into another crystal's structure, and relaxing or resizing it with learned potentials"}, "values": {"mean_charges_e": {"Rb": 0.89, "Be": 1.77, "As": 2.88, "O": -1.38}, "mean_basin_volumes_Å3": {"Rb": 25.8, "Be": 1.4, "As": 7.5, "O": 16.1}}, "ground_state": {"method": "r²SCAN", "program": "our DFT code", "energy_above_hull_meV_per_atom": 0, "magnetic_order": "none"}, "run_times": {"this_property": ["Our DFT code, r²SCAN single point with Bader charges (28 atoms, 90 k-points): 11 s on 16 vCPUs (AMD EPYC)."]}}